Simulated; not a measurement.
{"series": "Wet etching by ClO⁻, as an oxidant, with 3 further water molecules: MH₂ with two M′H₃ groups, one of which leaves", "what_changes": "the elements M and M′", "about": "These values are gathered from the members' own records, and the series may have further members that aren't given here. A pair of members is compared in the methods that have both. The methods disagree on it if two put it in opposite orders, each by more than any stated margin, and it's otherwise too close to tell if one is within that margin. Signs are counted likewise. A percentage is null where the mean size is within the margin. Agreement between methods doesn't show that they're right.", "quantities": [{"quantity": "the free-energy barrier at 25 °C, in kJ/mol, as the largest rise from the separate reactants, their complex or an intermediate", "methods_and_checks": ["Each cluster is a free molecule, whose name gives the bond that breaks after a dash, or as atoms 1 and 2 of its SMILES, and one step's rate isn't a film's etch rate. The functionals' values are def2-TZVPD single points by PySCF 2.15.1, in SMD water unless another continuum is named, on B3LYP-D4's structures, which a learned potential proposed, and with B3LYP-D4's vibrations. Any CCSD(T) is Psi4 1.11's DLPNO, with MP2's correction to the basis limit and ωB97M-V's solvation. The separate reactants are the cluster alone, and the etchant with its waters, each at 1 mol/L but for water, which is pure. Every method's barrier is along the path whose top is the lowest found by ωB97M-V, though it may start from a minimum beside that path, and every method's highest free energy is on that same path, which needn't be the lowest by the other methods. These calculations missed their check against measurements. ωB97M-V's barriers are 13 kJ/mol (17%) off on average for molecules in water, and order 49 of 53 clearly different pairs rightly, but its differences are about as far off as the measured ones are large. Against films' etch rates it's 27 kJ/mol (30%) off for Si, Ge and their compounds, and 44 (54%) too low for metals' oxides. It orders only 24 of 35 clear pairs of films rightly, and wrongly makes nitride faster than silica in dilute HF, and Ge slower than Si in H₂O₂.", "The products' complex is the lowest oxidised form that was found, which may lie further steps beyond the last saddle.", "The search sought only the transfer of the oxidant's O, and not of its Cl, which may be much faster."], "members": [{"member": "SiH₂(SiH₃)–SiH₃", "note": "Oxidation in several steps.", "ωB97M-V": 60.1, "PBE0-D3(BJ)": 55.3, "LC-ωPBE-D3(BJ)": 81.4, "CCSD(T)": 63.4, "ωB97M-V in C-PCM": 59.1}, {"member": "SiH₂(GeH₃)–GeH₃", "note": "Oxidation in several steps.", "ωB97M-V": 60.3, "PBE0-D3(BJ)": 51.1, "LC-ωPBE-D3(BJ)": 85.2, "ωB97M-V in C-PCM": 55.0}, {"member": "GeH₂(SiH₃)–SiH₃", "note": "Oxidation in one step.", "ωB97M-V": 57.2, "PBE0-D3(BJ)": 50.1, "r²SCAN-D4": 31.3, "LC-ωPBE-D3(BJ)": 78.6, "ωB97M-V in C-PCM": 55.5}, {"member": "GeH₂(GeH₃)–GeH₃", "note": "Oxidation in one step.", "ωB97M-V": 129.1, "PBE0-D3(BJ)": 113.7, "r²SCAN-D4": 83.7, "LC-ωPBE-D3(BJ)": 161.1, "ωB97M-V in C-PCM": 121.2}]}, {"quantity": "the path's highest free energy above the separate reactants at 25 °C, in kJ/mol", "methods_and_checks": ["Each cluster is a free molecule, whose name gives the bond that breaks after a dash, or as atoms 1 and 2 of its SMILES, and one step's rate isn't a film's etch rate. The functionals' values are def2-TZVPD single points by PySCF 2.15.1, in SMD water unless another continuum is named, on B3LYP-D4's structures, which a learned potential proposed, and with B3LYP-D4's vibrations. Any CCSD(T) is Psi4 1.11's DLPNO, with MP2's correction to the basis limit and ωB97M-V's solvation. The separate reactants are the cluster alone, and the etchant with its waters, each at 1 mol/L but for water, which is pure. Every method's barrier is along the path whose top is the lowest found by ωB97M-V, though it may start from a minimum beside that path, and every method's highest free energy is on that same path, which needn't be the lowest by the other methods. These calculations missed their check against measurements. ωB97M-V's barriers are 13 kJ/mol (17%) off on average for molecules in water, and order 49 of 53 clearly different pairs rightly, but its differences are about as far off as the measured ones are large. Against films' etch rates it's 27 kJ/mol (30%) off for Si, Ge and their compounds, and 44 (54%) too low for metals' oxides. It orders only 24 of 35 clear pairs of films rightly, and wrongly makes nitride faster than silica in dilute HF, and Ge slower than Si in H₂O₂.", "The products' complex is the lowest oxidised form that was found, which may lie further steps beyond the last saddle.", "The search sought only the transfer of the oxidant's O, and not of its Cl, which may be much faster."], "members": [{"member": "SiH₂(SiH₃)–SiH₃", "ωB97M-V": 60.1, "PBE0-D3(BJ)": 55.3, "LC-ωPBE-D3(BJ)": 81.4, "CCSD(T)": 63.4, "ωB97M-V in C-PCM": 59.1}, {"member": "SiH₂(GeH₃)–GeH₃", "ωB97M-V": 60.3, "PBE0-D3(BJ)": 51.1, "LC-ωPBE-D3(BJ)": 85.2, "ωB97M-V in C-PCM": 55.0}, {"member": "GeH₂(SiH₃)–SiH₃", "ωB97M-V": 57.2, "PBE0-D3(BJ)": 50.1, "r²SCAN-D4": 31.3, "LC-ωPBE-D3(BJ)": 78.6, "ωB97M-V in C-PCM": 55.5}, {"member": "GeH₂(GeH₃)–GeH₃", "ωB97M-V": 129.1, "PBE0-D3(BJ)": 113.7, "r²SCAN-D4": 83.7, "LC-ωPBE-D3(BJ)": 161.1, "ωB97M-V in C-PCM": 121.2}]}]}